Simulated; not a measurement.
{"title": "Diffusion of F through ordered Ta₄N₃, as an interstitial", "series": ["F in conducting nitrides, between the sites", "Light impurities in ordered Ta₄N₃, between the sites"], "method": "Plane-wave PAW DFT in VASP 6.6.1, in a neutral periodic cell of the ideal crystal, of fixed size, with no spin–orbit coupling. The supercells have no spin, though PBEsol tested the guest's main structures for a moment. The learned potentials PET-MAD-S 1.6 and PET-OMat-S 1.0 proposed structures and shaped the optimiser's steps, and give none of the values. r²SCAN relaxed them with quicker settings: a coarse 2×2×2 k-mesh, a smearing of 0.2 eV, a cutoff of 400 eV, and softer PAW datasets, some with fewer semicore shells. Those also gave the guest's force constants, by central differences with the host held still. Its final energies are single points at 500 eV, with the recommended or harder datasets, on a 5×5×5 mesh in the coarse mesh's density (Harris's energy), extrapolated from a smearing of 0.1 eV to none. For those each structure was given any symmetry that it had within 0.1 Å, and stretched to those datasets' lattice, which was relaxed at 800 eV. r²SCAN+rVV10, PBEsol and RPBE gave single points at those structures on the coarse mesh, stretched to each one's own lattice (for r²SCAN+rVV10 only to first order, by the pressure), and take r²SCAN's correction for the mesh and its force constants. Each relaxed its own gases and elements.", "search": "Between them the potentials found 33 forms and tried 245 paths. r²SCAN's runs on those that could matter numbered 64 for single points, 3 for relaxations and 8 for searches for saddles. Each new saddle that converged was followed down to its ends. Twenty random cases were searched again, harder and from another seed but with the same potentials. They gave no path that was over 0.02 eV (1%) lower. The guest may push out a host atom that stays near, but the crystal has no other defect. In a real film, grain boundaries are often much faster than the lattice.", "definitions": "A migration barrier is the highest saddle of the lowest path found on which the guest can travel without end in those directions, over its lowest form. Directions are on the conventional cell's three axes. The diffusivity is a lone interstitial's, from harmonic transition-state theory for each hop found, summed over the crystal's network of them. It counts only the guest's own vibrations, and leaves out the host's, tunnelling, recrossing, expansion, melting and changes of phase. The theory fails where a barrier is under a few kT, and an error of 0.1 eV is 0.75 decades at 400 °C. The activation energy and D₀ are those of the tangent to ln D against 1/kT. The permeability is the interstitials' steady flux times a film's thickness, with 1 bar of each named gas on one side and no guest on the other. It assumes a dilute solution, surfaces in equilibrium with the gases, and that no compound of the guest forms, so under a reactive gas it's only a coefficient, to be scaled down to the guest's real activity. A relaxation volume is the defect's swelling of the crystal at a fixed shape: the rise in the cell's pressure times its volume, over the bulk modulus for an even scaling of the perfect crystal. A free crystal's can differ much where the crystal is anisotropic or its atoms shift under pressure, and a small one even in sign. The strain energy is roughly what the even swelling would release, and hasn't been taken off.", "known_errors": "We found no sound measurement for this sort of guest and host, so these values are unchecked. In tests, a still finer mesh moved barriers by up to 0.04 eV (3%) in eight cases, harder datasets at 600 eV by up to 0.01 eV (1%) in six, and a self-consistent density by as much in five. The fine mesh's own correction can be 0.2 eV (about 10%), so the path that the coarse one chose may not be quite the lowest. The cell's size wasn't tested. Relaxation volumes come from the coarse mesh, and were up to 12% off for five interstitials, and probably about 20% for copper's vacancy, though one doubtful test gave 50%. A hop that seemed to lie well under the highest had only one single point, which can miss its top.", "host": {"name": "ordered Ta₄N₃", "structure": "Nb₄N₃ type, which is rock salt with ordered vacancies on a quarter of the nitrogen sites", "space_group": "I4/mmm (139)", "r²SCAN lattice constants, Å": [4.386, 4.386, 8.591], "r²SCAN bulk modulus, under a uniform stretch with no relaxation, GPa": 327, "supercell": "112 sites, about 12 Å or more from their images", "formation energy, eV per atom": {"r²SCAN": -1.03, "r²SCAN+rVV10": -1.1, "PBEsol": -1.1, "RPBE": -0.75}, "r²SCAN mean Bader charges, e": {"Ta": 1.38, "N": -1.84}}, "traps": "In r²SCAN, the N vacancy binds this guest by 1.11 eV. Such traps lower the effective diffusivity, but not the steady permeation by interstitials.", "values": {"migration barrier in all three dimensions, eV": {"static": {"r²SCAN": 2.51, "r²SCAN+rVV10": 2.61, "PBEsol": 2.84, "RPBE": 2.37}, "with zero-point energies": {"r²SCAN": 2.51, "r²SCAN+rVV10": 2.61, "PBEsol": 2.84, "RPBE": 2.37}}, "agreement": "r²SCAN, r²SCAN+rVV10, PBEsol and RPBE put the lowest static barrier from 2.37 to 2.84 eV, a spread of 19% of r²SCAN's value.", "diffusivity in the fastest direction": {"direction, in r²SCAN at 400 °C": "All lie within 0.2 decades.", "log₁₀ D, with D in m²/s": {"100 °C": {"r²SCAN": -40.3, "r²SCAN+rVV10": -41.6, "PBEsol": -44.6, "RPBE": -38.4}, "400 °C": {"r²SCAN": -25.3, "r²SCAN+rVV10": -26.0, "PBEsol": -27.5, "RPBE": -24.1}, "800 °C": {"r²SCAN": -18.4, "r²SCAN+rVV10": -18.8, "PBEsol": -19.7, "RPBE": -17.6}}, "activation energy at 400 °C, eV": {"r²SCAN": 2.48, "r²SCAN+rVV10": 2.58, "PBEsol": 2.83, "RPBE": 2.36}, "log₁₀ D₀ at 400 °C, with D₀ in m²/s": {"r²SCAN": -6.7, "r²SCAN+rVV10": -6.7, "PBEsol": -6.4, "RPBE": -6.5}}, "diffusivity in the slowest direction": {"direction, in r²SCAN at 400 °C": "All lie within 0.2 decades.", "log₁₀ D, with D in m²/s": {"100 °C": {"r²SCAN": -40.5, "r²SCAN+rVV10": -41.9, "PBEsol": -44.9, "RPBE": -38.6}, "400 °C": {"r²SCAN": -25.5, "r²SCAN+rVV10": -26.2, "PBEsol": -27.8, "RPBE": -24.3}, "800 °C": {"r²SCAN": -18.6, "r²SCAN+rVV10": -19.0, "PBEsol": -19.9, "RPBE": -17.7}}, "activation energy at 400 °C, eV": {"r²SCAN": 2.49, "r²SCAN+rVV10": 2.59, "PBEsol": 2.84, "RPBE": 2.37}, "log₁₀ D₀ at 400 °C, with D₀ in m²/s": {"r²SCAN": -6.9, "r²SCAN+rVV10": -6.8, "PBEsol": -6.5, "RPBE": -6.6}}, "log₁₀ of the permeability in the fastest direction, in atoms m⁻¹ s⁻¹": {"under F₂": {"100 °C": {"r²SCAN": -16.6, "r²SCAN+rVV10": -16.7, "PBEsol": -21.0, "RPBE": -21.3}, "400 °C": {"r²SCAN": -1.1, "r²SCAN+rVV10": -1.1, "PBEsol": -3.5, "RPBE": -3.7}, "800 °C": {"r²SCAN": 6.1, "r²SCAN+rVV10": 6.1, "PBEsol": 4.6, "RPBE": 4.5}}, "under HF and H₂": {"100 °C": {"r²SCAN": -54.0, "r²SCAN+rVV10": -54.0, "PBEsol": -58.1, "RPBE": -57.0}, "400 °C": {"r²SCAN": -22.0, "r²SCAN+rVV10": -22.0, "PBEsol": -24.2, "RPBE": -23.7}, "800 °C": {"r²SCAN": -7.1, "r²SCAN+rVV10": -7.1, "PBEsol": -8.5, "RPBE": -8.1}}}}, "the lowest form, in r²SCAN": {"form": "The guest lies 1.52 Å from the nearest site, which is one of Ta.", "guest's nearest atoms' distances, Å": {"Ta": [2.03, 2.32, 2.32, 2.35, 2.54], "N": [2.56, 2.57, 2.57]}, "guest's Bader charge, e": -0.85, "guest's Bader volume, Å³": 8.3, "quanta of the guest's vibrations, meV": [24, 31, 68], "relaxation volume, Å³": 6.6, "strain energy of the fixed cell, eV": 0.03, "atoms around the guest (x y z from it, Å)": "Ta -2.02 0.11 0.00; Ta 0.77 0.15 -2.18; Ta 0.77 0.15 2.18; Ta 0.75 -2.22 0.00; Ta 0.76 2.43 0.00; N -1.52 -2.06 0.00; N -1.47 0.11 2.10; N -1.47 0.11 -2.10; N -1.50 2.26 0.00; Ta 2.94 0.12 0.00; N 0.66 -2.05 2.11; N 0.66 -2.05 -2.11; N 0.66 2.32 -2.11; N 0.66 2.32 2.11; Ta -1.53 -2.05 2.30; Ta -1.53 -2.05 -2.30"}, "the highest saddle for travel in all three dimensions, in r²SCAN": {"on a hop in which": "the guest moves 2.38 Å and an atom of N moves 1.61 Å", "form": "The guest lies 1.17 Å from the nearest site, which is one of N. Site with no atom of its own within 0.7 Å: N (1.2 Å from the guest). An atom of N (2.2 Å from the guest) lies off the sites, or shares one.", "guest's nearest atoms' distances, Å": {"Ta": [2.0, 2.02, 2.12], "N": [2.16, 2.34, 2.37]}, "guest's Bader charge, e": -0.82, "guest's Bader volume, Å³": 7.7, "quanta of the guest's vibrations across the path, meV": [53, 76], "relaxation volume, Å³": 15.6, "strain energy of the fixed cell, eV": 0.19, "atoms around the guest (x y z from it, Å)": "Ta -0.62 -0.88 1.69; Ta -0.61 1.77 -0.75; Ta 1.77 -0.76 -0.88; N -1.21 -1.17 -1.35; N 1.65 1.51 -0.71; N 1.67 -0.75 1.52; Ta 1.70 1.47 1.46; Ta -0.56 -2.98 -0.61; Ta -2.96 -0.78 -0.68; N -2.73 1.39 -0.72; Ta -0.44 -0.75 -3.05; N -2.76 -0.74 1.50; N -0.56 1.43 -2.94; Ta -2.73 1.47 1.43; N 1.62 -2.94 -0.72"}, "path": {"about": "These hops can be repeated without end, with any steps between forms that differ by under 0.35 Å, which are taken to have no barrier and aren't listed. Energies here are r²SCAN's with the quicker settings, which can be 0.1 eV or more off, over form A, which is the lowest. A form with no energy wasn't fully relaxed in DFT, and its shape may be a learned potential's.", "forms": {"A": {"energy, eV": 0.0, "form": "The guest lies 1.52 Å from the nearest site, which is one of Ta.", "guest's nearest atoms' distances, Å": {"Ta": [2.03, 2.32, 2.32, 2.35, 2.54], "N": [2.56, 2.57, 2.57]}}, "B": {"energy, eV": null, "form": "The guest lies 0.75 Å from the nearest site, which is one of N. Site with no atom of its own within 0.7 Å: N (0.8 Å from the guest). An atom of N (2.3 Å from the guest) lies off the sites, or shares one.", "guest's nearest atoms' distances, Å": {"Ta": [2.05, 2.08, 2.11], "N": [2.28, 2.45, 2.53]}}, "C": {"energy, eV": 0.51, "form": "The guest is on a site of N, 0.51 Å from its centre. An atom of N (2.6 Å from the guest) lies off the sites, or shares one.", "guest's nearest atoms' distances, Å": {"Ta": [2.09, 2.24, 2.36, 2.36, 2.4], "N": [2.62, 2.68, 2.68]}}}, "hops": [{"from": "A", "to": "B", "in which": "the guest moves 2.38 Å and an atom of N moves 1.61 Å", "top, eV": 2.62}, {"from": "B", "to": "C", "in which": "an atom of N moves 1.71 Å and the guest moves 1.16 Å", "top, eV": 2.32}, {"from": "C", "to": "B", "in which": "an atom of N moves 1.71 Å and the guest moves 1.16 Å", "top, eV": 2.32}, {"from": "B", "to": "A", "in which": "the guest moves 2.38 Å and an atom of N moves 1.61 Å", "top, eV": 2.62}]}, "run_times": ["a perfect crystal, relaxed in r²SCAN in VASP, 3 runs (1 to 7 atoms): 60 to 3,399 s each on 32 vCPUs (AMD EPYC, Intel Xeon).", "a perfect crystal, relaxed in PBEsol in VASP, 2 runs (1 to 7 atoms): 65 to 1,309 s each on 32 vCPUs (AMD EPYC, Intel Xeon).", "a perfect crystal, relaxed in RPBE in VASP, 2 runs (1 to 7 atoms): 53 to 1,514 s each on 32 vCPUs (AMD EPYC).", "a perfect crystal, relaxed in r²SCAN+rVV10 in VASP, 2 runs (1 to 7 atoms): 73 to 2,271 s each on 32 vCPUs (AMD EPYC, Intel Xeon).", "a reference gas, relaxed in r²SCAN in VASP, with its vibrations, 4 runs (2 atoms): 197 to 355 s each on 16 vCPUs (AMD EPYC, Intel Xeon).", "a reference gas, relaxed in PBEsol in VASP, with its vibrations, 4 runs (2 atoms): 131 to 195 s each on 16 vCPUs (AMD EPYC, Intel Xeon).", "a reference gas, relaxed in RPBE in VASP, with its vibrations, 4 runs (2 atoms): 90 to 185 s each on 16 vCPUs (AMD EPYC).", "a reference gas, relaxed in r²SCAN+rVV10 in VASP, with its vibrations, 4 runs (2 atoms): 550 to 1,448 s each on 16 vCPUs (AMD EPYC).", "single points in r²SCAN and r²SCAN+rVV10 in VASP, with Bader charges by critic2, and r²SCAN's levels on the fine mesh, 5 runs (112 to 113 atoms): 2,156 to 10,825 s each on 32 vCPUs (AMD EPYC, Intel Xeon).", "a PBEsol single point in VASP, on the coarse mesh, 5 runs (112 to 113 atoms): 584 to 924 s each on 16 vCPUs (AMD EPYC).", "a RPBE single point in VASP, on the coarse mesh, 5 runs (112 to 113 atoms): 631 to 1,343 s each on 16 vCPUs (AMD EPYC, Intel Xeon).", "a search for forms and paths with the learned potential PET-MAD-S 1.6, which only proposes structures (113 atoms): 2,543 s on 8 vCPUs (AMD EPYC).", "a search for forms and paths with the learned potential PET-OMat-S 1.0, which only proposes structures (113 atoms): 2,798 s on 8 vCPUs (AMD EPYC).", "the choice of the next runs, with any further paths from the learned potential PET-MAD-S 1.6, 8 runs: 2 to 417 s each on 4 vCPUs (AMD EPYC, Intel Xeon).", "a r²SCAN single point in VASP, to screen a proposed structure, 64 runs (113 atoms): 518 to 1,138 s each on 16 vCPUs (AMD EPYC, Intel Xeon).", "a r²SCAN relaxation in VASP, with the guest's force constants, 3 runs (113 atoms): 4,064 to 7,347 s each on 32 vCPUs (AMD EPYC).", "a r²SCAN search for a saddle in VASP, with the guest's force constants and a descent to its ends, 6 runs (113 atoms): 7,012 to 17,946 s each on 32 vCPUs (AMD EPYC, Intel Xeon).", "a r²SCAN search for a saddle in VASP, from an elastic band, with the guest's force constants and a descent to its ends, 2 runs (113 atoms): 6,409 to 7,794 s each on 32 vCPUs (AMD EPYC, Intel Xeon).", "PBEsol single points in VASP, with and without spin, 2 runs (113 atoms): 1,518 to 1,737 s each on 16 vCPUs (AMD EPYC)."]}